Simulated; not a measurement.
{"material": "P-3m1 Ho₂O₂Se(0001) on F-43m AlAs(110)", "family": "junctions of semiconductors and insulators", "design": {"substrate": "AlAs", "film": "Ho2O2Se", "fit": 1}, "method": "One abrupt interface between two stoichiometric slabs in vacuum, at 0 K, with the film strained to the substrate. Indices are on the axes of each space group's standard setting. Each crystal was relaxed beforehand in r²SCAN+rVV10 in VASP. The learned potential PET-MAD ranked its faces and endings, and with D3 chose the arrangement, and but for magnetic metals and some other magnets set the film's thinning and inner displacements and each slab's far face, which DFT holds as they are. r²SCAN+rVV10 in our DFT code (PAW, 480 eV, dipole correction) relaxed up to 6 Å on each side of the interface, and the same atoms of each slab alone, for up to three pairs of endings. The values are those of the pair with the highest work of separation less the cost of its two cuts, which is the potential's less what the bare slabs gain in DFT. Band edges are those of the unstrained bulk crystals in HSE06, plus any spin–orbit shift from r²SCAN in VASP, lined up by the atoms' potentials in each slab's middle, and followed to the interface along any field there.", "check_against_measurements": {"summary": "The valence offsets were compared with published measurements on 103 pairs, whatever face was measured, and the conduction offsets on 40, many of them derived from measured gaps. They were 0.91 and 0.93 eV off (root mean square). Half of the valence offsets were within 0.38 eV, but 19 missed by over 1 eV, and the worst by 3.9 eV. Sorted afterwards, those with a face that is said to be made neutral by a partly filled plane, or with a warning of a field, did no better than predicting no change, and those with a gap of over 6 eV were about 1.2 eV off. The work and the dipole are unchecked. About a fifth of the library was added after this comparison: most of its magnets, ordered alloys and semimetals, every crystal of over 24 atoms, and those with Pr, Nd or a noble gas.", "properties": {"valence offset": {"bar": "missed, with a mean error in a change of 0.92 eV, against a bar of 0.35 and 1.76 for predicting no change", "least_change_taken_as_resolved": "0.95 eV"}, "conduction offset": {"bar": "missed, with a mean error in a change of 0.70 eV, against a bar of 0.35 and 1.42 for predicting no change", "least_change_taken_as_resolved": "0.95 eV"}}}, "known_limit": "Where our DFT code holds a lanthanide's 4f shell in the core, it uses pslibrary's PAW files with an added f projector. That projector was set by agreement with VASP, so a repeat in VASP isn't wholly independent. Our DFT code often warns that a k-mesh, which is shifted off Γ, lacks the crystal's symmetry. For 107 bulk crystals with that warning, the HSE06 gaps were within 0.1 eV of VASP's. Its effect on the slabs is untested.", "warnings": ["The 4f electrons of Ho are held in the core, as for a trivalent atom, by pslibrary's PAW files with an added f projector that was set by agreement with VASP.", "Nothing tests how far the two crystals would react in time, or whether this interface could be grown. Other faces, endings or oxygen contents can give very different values."], "caution": "Some of these results are doubtful; see the notes after them.", "substrate": {"formula": "AlAs", "space_group": "F-43m", "lattice_lengths_A": [5.667, 5.667, 5.667], "face": "(110)", "cells_in_the_ending": 1, "outer_planes_before_relaxing": "AlAs, AlAs at 2.0 Å", "on_the_relaxed_bare_face": "each element's outermost atom lies at a depth of 0.0 Å for As and 0.7 Å for Al", "hse06_gap_eV": 1.98, "r2scan_rvv10_gap_without_spin_orbit_coupling_eV": 1.76, "spin_orbit_coupling_included": true, "bare_ionisation_energy_eV": 5.74, "bare_electron_affinity_eV": 3.76}, "film": {"formula": "Ho2O2Se", "space_group": "P-3m1", "lattice_lengths_A": [3.79, 3.79, 6.744], "face": "(0001)", "cells_in_the_ending": 1, "outer_planes_before_relaxing": "O, Ho at 0.6 Å, Se at 2.5 Å", "on_the_relaxed_bare_face": "each element's outermost atom lies at a depth of 0.0 Å for O, 0.6 Å for Ho and 2.5 Å for Se", "note": "The lattice lengths are the unstrained crystal's, and the bare levels the strained film's.", "hse06_gap_eV": 2.96, "r2scan_rvv10_gap_without_spin_orbit_coupling_eV": 2.48, "spin_orbit_coupling_included": true, "bare_ionisation_energy_eV": 4.87, "bare_electron_affinity_eV": 1.91}, "fit": "11 cells of Ho₂O₂Se(0001) on 6 of AlAs(110), with [5-4-10] along [1-1-1], in 136.3 Å² and 273 atoms; the film is strained by +3.1% and −3.4% in the plane and +0.3% along its normal", "values": {"valence_offset_eV": -0.68, "conduction_offset_eV": 0.3, "work_of_separation_J_per_m2": 0.85, "shortest_distance_across_A": 1.78, "interface_dipole_eV": -1.56, "alignment": "straddling (type I), with the lower conduction edge in AlAs and the higher valence edge in AlAs"}, "standard_errors": {}, "definitions": {"valence_offset_eV": "The film's valence edge less the substrate's.", "conduction_offset_eV": "The film's conduction edge less the substrate's.", "work_of_separation_J_per_m2": "The energy to part the interface into two relaxed slabs, with the film still strained.", "shortest_distance_across_A": "The shortest distance between an atom of the substrate and one of the film.", "interface_dipole_eV": "How far joining raises the film's levels against the substrate's, from where a common vacuum level puts them."}, "search": ["the learned potential PET-MAD, with D3's dispersion, relaxed 32 placings, and has a work of separation of 0.84 J/m² for this one", "AlAs ends, before relaxing and in one cell of its face, in AlAs, AlAs at 2.0 Å", "Ho₂O₂Se ends, before relaxing and in one cell of its face, in O, Ho at 0.6 Å, Se at 2.5 Å", "the potential has no spin, and was given Y in place of Ho"], "other_endings": [], "bonding": "shortest distance across 1.78 Å (O–Al, the film's atom first); contacts within 1.17 times their covalent radii and 0.7 Å of both atoms' shortest: O–Al 3.7 per nm² at 1.78–1.85 Å, Ho–As 6.6 per nm² at 2.83–3.54 Å, Ho–Al 0.7 per nm² at 3.64 Å", "structure": {"cell_A": [[8.015, 5.667, 0.0], [-8.015, 11.334, 0.0], [0.0, 0.0, 50.4]], "symbols": "Al As Al As Al As Al As Al As Al As Al As Al As Al As Al As Al As Al As Al As Al As Al As Al As Al As Al As Al As Al As Al As Al As Al As Al As Al As Al As Al As Al As Al As Al As Al As Al As Al As Al As Al As Al As Al As Al As Al As Al As Al As Al As Al As Al As Al As Al As Al As Al As Al As Al As Al As Al As Al As Al As O Ho Se Ho O O Ho Se Ho O O Ho Se Ho O O Ho Se Ho O O Ho Se Ho O O Ho Se Ho O O Ho Se Ho O O Ho Se Ho O O Ho Se Ho O O Ho Se Ho O O Ho Se Ho O O Ho Se Ho O O Ho Se Ho O O Ho Se Ho O O Ho Se Ho O O Ho Se Ho O O Ho Se Ho O O Ho Se Ho O O Ho Se Ho O O Ho Se Ho O O Ho Se Ho O O Ho Se Ho O O Ho Se Ho O O Ho Se Ho O O Ho Se Ho O O Ho Se Ho O O Ho Se Ho O O Ho Se Ho O O Ho Se Ho O O Ho Se Ho O O Ho Se Ho O O Ho Se Ho O O Ho Se Ho O", "substrate_atoms": 108, "positions_from_the_learned_potential_A": [[4.0, 10.91, 7.34], [-2.01, 9.75, 6.66], [-2.0, 8.52, 8.78], [-4.01, 7.09, 8.89], [4.01, 11.32, 10.9], [-2.0, 9.89, 10.86], [-2.0, 8.5, 12.88], [-4.01, 7.08, 12.88], [-4.01, 5.67, 14.88], [-2.0, 9.92, 14.88], [-2.0, 8.5, 16.89], [-4.01, 7.08, 16.89], [3.97, 11.35, 18.9], [-2.02, 9.96, 18.83], [-2.0, 8.41, 20.71], [-4.08, 7.13, 20.89], [3.93, 11.31, 22.84], [-2.01, 9.71, 22.68], [-4.01, 10.91, 7.34], [-2.01, 15.41, 6.66], [-2.0, 14.18, 8.78], [-4.01, 12.76, 8.89], [-4.01, 11.32, 10.9], [-2.0, 15.56, 10.86], [-2.0, 14.17, 12.88], [-4.01, 12.75, 12.88], [-4.01, 11.33, 14.88], [-2.0, 15.58, 14.88], [-2.0, 14.17, 16.89], [-4.01, 12.75, 16.89], [-4.04, 11.35, 18.86], [-1.96, 15.56, 18.9], [-1.9, 14.12, 20.91], [-4.01, 12.89, 20.81], [-4.0, 10.97, 22.2], [-1.88, 15.39, 22.94], [-0.0, 16.57, 7.34], [2.0, 4.08, 6.66], [2.0, 2.85, 8.78], [-0.0, 1.43, 8.89], [0.0, 16.99, 10.9], [2.0, 4.22, 10.86], [2.0, 2.83, 12.88], [0.0, 1.42, 12.88], [0.0, 0.0, 14.88], [2.0, 4.25, 14.88], [2.0, 2.83, 16.89], [0.0, 1.42, 16.89], [0.01, 0.02, 18.89], [2.02, 4.25, 18.92], [1.95, 2.93, 21.0], [-0.03, 1.53, 20.84], [7.79, 5.82, 22.8], [1.92, 4.25, 23.15], [-0.0, 5.24, 7.34], [2.0, 9.75, 6.66], [2.0, 8.52, 8.78], [-0.0, 7.09, 8.89], [0.0, 5.65, 10.9], [2.0, 9.89, 10.86], [2.0, 8.5, 12.88], [-0.0, 7.08, 12.88], [-0.0, 5.67, 14.88], [2.0, 9.92, 14.88], [2.0, 8.5, 16.89], [0.0, 7.08, 16.89], [-0.0, 5.62, 18.86], [2.0, 9.9, 18.86], [2.06, 8.39, 20.79], [0.02, 7.05, 20.83], [-0.12, 5.8, 22.92], [2.08, 9.71, 22.73], [-0.0, 10.91, 7.34], [-6.01, 9.75, 6.66], [-6.01, 8.52, 8.78], [-0.0, 12.76, 8.89], [0.0, 11.32, 10.9], [-6.01, 9.89, 10.86], [-6.01, 8.5, 12.88], [-0.0, 12.75, 12.88], [-0.0, 11.33, 14.88], [-6.01, 9.92, 14.88], [-6.01, 8.5, 16.89], [0.0, 12.75, 16.89], [0.02, 11.35, 18.93], [-6.03, 9.91, 18.91], [1.93, 14.22, 20.97], [0.03, 12.67, 21.03], [0.06, 10.93, 22.86], [-6.04, 10.03, 22.91], [4.0, 5.24, 7.34], [-2.01, 4.08, 6.66], [-2.0, 2.85, 8.78], [4.01, 7.09, 8.89], [4.01, 5.65, 10.9], [-2.0, 4.22, 10.86], [6.01, 8.5, 12.88], [4.01, 7.08, 12.88], [4.01, 5.67, 14.88], [-2.0, 4.25, 14.88], [-2.0, 2.83, 16.89], [4.01, 7.08, 16.89], [4.05, 5.65, 18.89], [-2.04, 4.27, 18.86], [-2.05, 2.91, 20.88], [4.07, 7.01, 20.94], [4.11, 5.41, 22.84], [-2.09, 4.3, 22.84], [-0.4, 12.68, 43.74], [-2.56, 13.2, 43.16], [-1.84, 11.14, 41.16], [-0.4, 12.69, 39.16], [-2.54, 13.22, 38.57], [-0.42, 12.68, 36.88], [-2.57, 13.2, 36.32], [-1.85, 11.14, 34.35], [-0.39, 12.69, 32.37], [-2.54, 13.22, 31.81], [-0.42, 12.68, 30.12], [-2.58, 13.21, 29.56], [-1.79, 11.1, 27.62], [-0.54, 12.79, 25.71], [-2.63, 13.13, 25.11], [0.33, 16.28, 43.74], [6.18, 5.47, 43.16], [-1.12, 14.75, 41.16], [0.33, 16.29, 39.16], [6.2, 5.49, 38.57], [0.3, 16.28, 36.88], [6.17, 5.48, 36.32], [-1.12, 14.75, 34.35], [0.34, 16.3, 32.37], [6.2, 5.49, 31.81], [0.3, 16.28, 30.12], [6.16, 5.49, 29.57], [-1.19, 14.87, 27.52], [-7.45, 10.58, 25.59], [-0.56, 0.87, 24.41], [-4.04, 11.65, 43.74], [-6.21, 12.17, 43.16], [-5.49, 10.11, 41.16], [-4.04, 11.66, 39.16], [-6.18, 12.19, 38.57], [-4.07, 11.65, 36.88], [-6.21, 12.17, 36.32], [-5.49, 10.11, 34.35], [-4.03, 11.66, 32.37], [-6.18, 12.19, 31.81], [-4.07, 11.65, 30.12], [-6.23, 12.18, 29.55], [-5.49, 10.07, 27.66], [-4.01, 11.63, 25.8], [-5.98, 12.1, 25.18], [5.43, 7.52, 43.74], [3.26, 8.05, 43.16], [3.98, 5.99, 41.16], [5.43, 7.54, 39.16], [3.29, 8.07, 38.57], [5.4, 7.52, 36.88], [3.26, 8.05, 36.32], [3.98, 5.99, 34.35], [5.44, 7.54, 32.37], [3.29, 8.07, 31.81], [5.4, 7.52, 30.12], [3.27, 8.05, 29.54], [4.0, 5.98, 27.55], [5.42, 7.58, 25.45], [3.33, 8.24, 25.18], [1.06, 2.89, 43.74], [-1.11, 3.41, 43.16], [-0.39, 1.35, 41.16], [1.06, 2.9, 39.16], [-1.08, 3.43, 38.57], [1.03, 2.89, 36.88], [-1.11, 3.42, 36.32], [-0.39, 1.35, 34.35], [1.07, 2.9, 32.37], [-1.08, 3.43, 31.81], [1.03, 2.89, 30.12], [-1.1, 3.42, 29.52], [-0.41, 1.28, 27.6], [0.86, 2.57, 25.45], [-1.08, 3.42, 25.39], [4.7, 3.92, 43.74], [2.54, 4.44, 43.16], [3.26, 2.38, 41.16], [4.7, 3.93, 39.16], [2.56, 4.46, 38.57], [4.68, 3.92, 36.88], [2.53, 4.45, 36.32], [3.25, 2.38, 34.35], [4.71, 3.93, 32.37], [2.56, 4.46, 31.81], [4.68, 3.92, 30.12], [2.53, 4.46, 29.55], [3.19, 2.48, 27.52], [4.76, 3.82, 25.59], [4.18, 5.82, 24.58], [2.51, 10.1, 43.74], [0.35, 10.63, 43.16], [1.07, 8.56, 41.16], [2.52, 10.11, 39.16], [0.37, 10.64, 38.57], [2.49, 10.1, 36.88], [0.34, 10.63, 36.32], [1.07, 8.57, 34.35], [2.52, 10.11, 32.37], [0.37, 10.64, 31.81], [2.49, 10.1, 30.12], [0.35, 10.63, 29.55], [0.96, 8.56, 27.36], [2.46, 10.15, 25.51], [0.08, 10.92, 24.72], [-1.86, 5.46, 43.74], [-4.02, 5.99, 43.16], [4.71, 9.6, 41.16], [-1.85, 5.48, 39.16], [-4.0, 6.01, 38.57], [-1.88, 5.46, 36.88], [-4.03, 5.99, 36.32], [4.71, 9.6, 34.35], [-1.85, 5.48, 32.37], [-4.0, 6.01, 31.81], [-1.88, 5.46, 30.12], [-4.03, 5.99, 29.54], [4.67, 9.64, 27.54], [-1.76, 5.38, 25.59], [-4.18, 6.15, 24.6], [1.79, 6.49, 43.74], [-0.38, 7.02, 43.16], [0.34, 4.96, 41.16], [1.79, 6.51, 39.16], [-0.35, 7.04, 38.57], [1.76, 6.49, 36.88], [-0.39, 7.02, 36.32], [0.34, 4.96, 34.35], [1.79, 6.51, 32.37], [-0.35, 7.04, 31.81], [1.76, 6.49, 30.12], [-0.38, 7.01, 29.53], [0.47, 4.99, 27.45], [2.06, 6.59, 25.43], [-0.2, 6.7, 24.51], [-4.77, 8.04, 43.74], [1.08, 14.23, 43.16], [1.8, 12.17, 41.16], [-4.77, 8.05, 39.16], [1.1, 14.25, 38.57], [-4.8, 8.04, 36.88], [1.07, 14.23, 36.32], [1.8, 12.17, 34.35], [-4.76, 8.05, 32.37], [1.1, 14.25, 31.81], [-4.8, 8.04, 30.12], [1.08, 14.23, 29.57], [1.8, 12.16, 27.54], [-4.89, 8.12, 25.48], [1.0, 14.13, 25.21], [-1.13, 9.07, 43.74], [-3.29, 9.59, 43.16], [-2.57, 7.53, 41.16], [-1.12, 9.08, 39.16], [-3.27, 9.61, 38.57], [-1.15, 9.07, 36.88], [-3.3, 9.6, 36.32], [-2.57, 7.54, 34.35], [-1.12, 9.08, 32.37], [-3.27, 9.61, 31.81], [-1.15, 9.07, 30.12], [-3.3, 9.59, 29.56], [-2.55, 7.5, 27.45], [-1.29, 9.15, 25.42], [-3.37, 9.62, 25.28]], "relaxed_positions_A": [[4.0, 10.91, 7.34], [-2.01, 9.75, 6.66], [-2.0, 8.52, 8.78], [-4.01, 7.09, 8.89], [4.01, 11.32, 10.9], [-2.0, 9.89, 10.86], [-2.0, 8.5, 12.88], [-4.01, 7.08, 12.88], [-4.01, 5.67, 14.88], [-2.0, 9.92, 14.88], [-2.0, 8.5, 16.89], [-4.01, 7.08, 16.89], [3.97, 11.35, 18.91], [-2.01, 9.94, 18.84], [-1.99, 8.39, 20.72], [-4.08, 7.12, 20.9], [3.92, 11.3, 22.86], [-2.01, 9.68, 22.71], [-4.01, 10.91, 7.34], [-2.01, 15.41, 6.66], [-2.0, 14.18, 8.78], [-4.01, 12.76, 8.89], [-4.01, 11.32, 10.9], [-2.0, 15.56, 10.86], [-2.0, 14.17, 12.88], [-4.01, 12.75, 12.88], [-4.01, 11.33, 14.88], [-2.0, 15.58, 14.88], [-2.0, 14.17, 16.89], [-4.01, 12.75, 16.89], [-4.04, 11.34, 18.86], [-1.96, 15.56, 18.91], [-1.89, 14.12, 20.91], [-3.99, 12.87, 20.83], [-3.98, 10.97, 22.26], [-1.87, 15.39, 22.96], [-0.0, 16.57, 7.34], [2.0, 4.08, 6.66], [2.0, 2.85, 8.78], [-0.0, 1.43, 8.89], [0.0, 16.99, 10.9], [2.0, 4.22, 10.86], [2.0, 2.83, 12.88], [0.0, 1.42, 12.88], [0.0, 0.0, 14.88], [2.0, 4.25, 14.88], [2.0, 2.83, 16.89], [0.0, 1.42, 16.89], [0.0, 0.02, 18.89], [2.03, 4.24, 18.92], [1.96, 2.9, 21.0], [-0.04, 1.52, 20.86], [7.8, 5.82, 22.82], [1.94, 4.21, 23.15], [-0.0, 5.24, 7.34], [2.0, 9.75, 6.66], [2.0, 8.52, 8.78], [-0.0, 7.09, 8.89], [0.0, 5.65, 10.9], [2.0, 9.89, 10.86], [2.0, 8.5, 12.88], [0.0, 7.08, 12.88], [0.0, 5.67, 14.88], [2.0, 9.92, 14.88], [2.0, 8.5, 16.89], [0.0, 7.08, 16.89], [0.01, 5.62, 18.87], [2.0, 9.9, 18.86], [2.05, 8.4, 20.8], [0.03, 7.03, 20.86], [-0.09, 5.74, 22.94], [2.06, 9.71, 22.76], [-0.0, 10.91, 7.34], [-6.01, 9.75, 6.66], [-6.01, 8.52, 8.78], [-0.0, 12.76, 8.89], [0.0, 11.32, 10.9], [-6.01, 9.89, 10.86], [-6.01, 8.5, 12.88], [0.0, 12.75, 12.88], [0.0, 11.33, 14.88], [-6.01, 9.92, 14.88], [-6.01, 8.5, 16.89], [0.0, 12.75, 16.89], [0.02, 11.34, 18.94], [-6.03, 9.91, 18.9], [1.94, 14.22, 20.96], [0.04, 12.66, 21.04], [0.04, 10.93, 22.88], [-6.04, 10.01, 22.91], [4.0, 5.24, 7.34], [-2.01, 4.08, 6.66], [-2.0, 2.85, 8.78], [4.01, 7.09, 8.89], [4.01, 5.65, 10.9], [-2.0, 4.22, 10.86], [6.01, 8.5, 12.88], [4.01, 7.08, 12.88], [4.01, 5.67, 14.88], [-2.0, 4.25, 14.88], [-2.0, 2.83, 16.89], [4.01, 7.08, 16.89], [4.05, 5.65, 18.9], [-2.04, 4.27, 18.86], [-2.05, 2.92, 20.89], [4.06, 7.01, 20.96], [4.12, 5.42, 22.86], [-2.11, 4.3, 22.85], [-0.41, 12.7, 43.69], [-2.57, 13.22, 43.12], [-1.85, 11.16, 41.11], [-0.4, 12.71, 39.11], [-2.55, 13.24, 38.52], [-0.43, 12.7, 36.83], [-2.58, 13.23, 36.27], [-1.85, 11.16, 34.3], [-0.4, 12.71, 32.33], [-2.55, 13.24, 31.76], [-0.43, 12.7, 30.07], [-2.59, 13.23, 29.52], [-1.8, 11.15, 27.63], [-0.53, 12.83, 25.72], [-2.64, 13.16, 25.14], [0.32, 16.3, 43.69], [6.17, 5.49, 43.12], [-1.12, 14.77, 41.11], [0.33, 16.32, 39.11], [6.2, 5.51, 38.52], [0.3, 16.3, 36.83], [6.17, 5.5, 36.27], [-1.12, 14.77, 34.3], [0.33, 16.32, 32.33], [6.2, 5.51, 31.76], [0.3, 16.3, 30.07], [6.15, 5.51, 29.53], [-1.2, 14.89, 27.53], [-7.44, 10.61, 25.61], [-0.54, 0.9, 24.42], [-4.05, 11.67, 43.69], [-6.21, 12.19, 43.12], [-5.49, 10.13, 41.11], [-4.04, 11.68, 39.11], [-6.19, 12.21, 38.52], [-4.07, 11.67, 36.83], [-6.22, 12.19, 36.27], [-5.49, 10.13, 34.3], [-4.04, 11.68, 32.33], [-6.19, 12.21, 31.76], [-4.07, 11.67, 30.07], [-6.24, 12.2, 29.51], [-5.5, 10.09, 27.66], [-4.02, 11.67, 25.83], [-5.98, 12.11, 25.19], [5.42, 7.54, 43.69], [3.26, 8.07, 43.12], [3.98, 6.01, 41.11], [5.43, 7.56, 39.11], [3.28, 8.09, 38.52], [5.4, 7.54, 36.83], [3.25, 8.07, 36.27], [3.98, 6.01, 34.3], [5.43, 7.56, 32.33], [3.28, 8.09, 31.76], [5.4, 7.54, 30.07], [3.26, 8.07, 29.5], [4.01, 6.0, 27.55], [5.41, 7.6, 25.45], [3.33, 8.27, 25.21], [1.05, 2.91, 43.69], [-1.11, 3.43, 43.12], [-0.39, 1.37, 41.11], [1.06, 2.92, 39.11], [-1.09, 3.45, 38.52], [1.03, 2.91, 36.83], [-1.12, 3.44, 36.27], [-0.39, 1.37, 34.3], [1.06, 2.92, 32.33], [-1.09, 3.45, 31.76], [1.03, 2.91, 30.07], [-1.11, 3.44, 29.48], [-0.41, 1.31, 27.6], [0.84, 2.57, 25.44], [-1.08, 3.43, 25.4], [4.69, 3.94, 43.69], [2.53, 4.46, 43.12], [3.25, 2.4, 41.11], [4.7, 3.95, 39.11], [2.55, 4.48, 38.52], [4.67, 3.94, 36.83], [2.52, 4.47, 36.27], [3.25, 2.4, 34.3], [4.7, 3.95, 32.33], [2.55, 4.48, 31.76], [4.67, 3.94, 30.07], [2.52, 4.48, 29.51], [3.18, 2.49, 27.53], [4.75, 3.82, 25.59], [4.18, 5.84, 24.59], [2.51, 10.12, 43.69], [0.34, 10.65, 43.12], [1.06, 8.59, 41.11], [2.51, 10.13, 39.11], [0.37, 10.66, 38.52], [2.48, 10.12, 36.83], [0.34, 10.65, 36.27], [1.06, 8.59, 34.3], [2.52, 10.13, 32.33], [0.37, 10.66, 31.76], [2.48, 10.12, 30.07], [0.35, 10.64, 29.51], [0.96, 8.59, 27.37], [2.48, 10.17, 25.53], [0.04, 10.97, 24.73], [-1.86, 5.48, 43.69], [-4.03, 6.01, 43.12], [4.71, 9.62, 41.11], [-1.86, 5.5, 39.11], [-4.0, 6.03, 38.52], [-1.89, 5.48, 36.83], [-4.03, 6.01, 36.27], [4.71, 9.62, 34.3], [-1.85, 5.5, 32.33], [-4.0, 6.03, 31.76], [-1.89, 5.48, 30.07], [-4.04, 6.01, 29.5], [4.68, 9.66, 27.55], [-1.71, 5.39, 25.6], [-4.2, 6.18, 24.61], [1.78, 6.51, 43.69], [-0.38, 7.04, 43.12], [0.34, 4.98, 41.11], [1.78, 6.53, 39.11], [-0.36, 7.06, 38.52], [1.76, 6.51, 36.83], [-0.39, 7.04, 36.27], [0.33, 4.98, 34.3], [1.79, 6.53, 32.33], [-0.36, 7.06, 31.76], [1.76, 6.51, 30.07], [-0.39, 7.03, 29.48], [0.46, 5.0, 27.48], [2.08, 6.6, 25.45], [-0.12, 6.6, 24.53], [-4.78, 8.06, 43.69], [1.07, 14.25, 43.12], [1.79, 12.19, 41.11], [-4.77, 8.07, 39.11], [1.1, 14.27, 38.52], [-4.8, 8.06, 36.83], [1.07, 14.26, 36.27], [1.79, 12.19, 34.3], [-4.77, 8.07, 32.33], [1.1, 14.27, 31.76], [-4.8, 8.06, 30.07], [1.07, 14.25, 29.53], [1.79, 12.18, 27.54], [-4.89, 8.14, 25.48], [1.0, 14.17, 25.25], [-1.13, 9.09, 43.69], [-3.3, 9.62, 43.12], [-2.58, 7.56, 41.11], [-1.13, 9.1, 39.11], [-3.27, 9.63, 38.52], [-1.16, 9.09, 36.83], [-3.31, 9.62, 36.27], [-2.58, 7.56, 34.3], [-1.13, 9.1, 32.33], [-3.27, 9.63, 31.76], [-1.16, 9.09, 30.07], [-3.31, 9.61, 29.52], [-2.56, 7.51, 27.45], [-1.33, 9.25, 25.48], [-3.39, 9.67, 25.32]], "largest_force_eV_per_A": 0.037}, "notes_on_the_results": {"warnings": ["The joined cell has rearranged, moving an atom of O in Ho₂O₂Se by 2.2 Å, and another search could end elsewhere."]}, "run_times": ["structure search with the learned potential PET-MAD and D3 (273 atoms): 521 s on 16 vCPUs (AMD EPYC).", "r²SCAN+rVV10 potentials and edges of a bulk crystal in our DFT code, 2 runs (2 to 5 atoms): 4 to 5 s each on 16 vCPUs (AMD EPYC).", "HSE06 band edges of a bulk crystal in our DFT code (2 atoms): 6 s on 16 vCPUs (AMD EPYC).", "HSE06 band edges of a bulk crystal in our DFT code (5 atoms): 34 s on 16 vCPUs (AMD EPYC).", "r²SCAN+rVV10 relaxation of a slab in our DFT code, 3 runs (108 to 273 atoms): 42 to 1,227 s each on 16 vCPUs (AMD EPYC, Intel Xeon).", "r²SCAN+rVV10 single point of a slab in our DFT code, 3 runs (108 to 273 atoms): 46 to 396 s each on 16 vCPUs (AMD EPYC, Intel Xeon)."]}